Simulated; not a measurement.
{"property": "segregation of a dopant, solute or vacancy to a planar fault", "host": "TiN", "host_structure": "rock-salt", "fault": "coherent twin boundary through the cations on (1 1 1)", "guest": "Pd on a site of Ti", "series": ["Guests on sites of Ti at the coherent twin boundary through the cations on (1 1 1) in rock-salt TiN"], "definition": "A segregation energy is that of the cell with the guest at a site, less that with it at the reference, 7.4 Å from the fault's middle. A negative one means that the fault binds the guest. The crystal is mirrored across the boundary.", "method": "r²SCAN, with plane waves and PAW, in a fixed periodic cell of 252 sites, in which the faults lie 17 Å apart and the guest 9.0 Å from its images. The learned potential PET-MAD, which knows no charge, relaxed 12 starts, with the guest or its neighbours pushed off each site. r²SCAN relaxed every atom, from each ideal site and from a form off it, keeping each start's symmetry. The plane waves faded out smoothly about a cutoff of 510 eV, with Gaussian smearing of 0.2 eV, and energies are taken to zero width. It was relaxed on 3×3×1 k-points, and its energy is on 8×8×2. The DFT code's search for lower electronic states ran on each final structure, on the coarser mesh, and included magnetic ones. PBEsol and RPBE repeated the main sites as single points on r²SCAN's structures, at 480 and 480 eV. The structures were scaled by 0.993 for PBEsol and 1.010 for RPBE, which brings the pure host to that functional's own volume. There is no spin–orbit coupling, and no vibration or temperature. Neighbours are listed out to 2.58 Å, or to 1.22 times the nearest one's distance if that is more. The guest was also pushed 0.3 Å and relaxed again, at the twin's own site along the normal and both ways in the plane, and at the farthest site along the normal.", "known_errors": "These segregation energies haven't been checked against measurements. Wider or longer cells, or denser k-meshes, moved the energies of ten substitutional solutes in nonmagnetic elemental metals by 0.005 eV (5%) on average, and at most by 0.02. Larger cells weren't tried in compounds. A search with three times the starts and no symmetry changed one of 13 cases drawn at random, none of them an interstitial, by over 0.01 eV. That was Ni in TiN, by 0.06, which can leave its site in several directions. A metal's expansion is an estimate, corrected by the finer mesh's stress and a guessed stiffness, and can differ by 0.05 Å from its relaxed structure's.", "doubts": ["Some of these results are doubtful; see the notes after them."], "segregation_energy_on_the_site_nearest_the_fault's_middle_eV": {"r2SCAN": -0.535, "PBEsol": -0.544, "RPBE": -0.521}, "agreement": "The methods agree on the sign. They span 0.023, or 4% of their mean size.", "sites": [{"height_ang": 0.0, "segregation_energy_eV": {"r2SCAN": -0.535, "PBEsol": -0.544, "RPBE": -0.521}, "r2SCAN": {"without_the_guest": {"neighbours_ang": "6 N at 2.159", "bader_charge_e": 1.68}, "neighbours_ang": "3 N at 2.139, 3 N at 2.532", "move_off_the_site_ang": 0.37, "bader_charge_e": 0.18, "segregation_on_the_coarser_mesh_eV": -0.612}}, {"height_ang": -2.48, "segregation_energy_eV": {"r2SCAN": 0.134, "PBEsol": 0.093, "RPBE": 0.1}, "r2SCAN": {"without_the_guest": {"neighbours_ang": "3 N at 2.096, 3 N at 2.116", "bader_charge_e": 1.88}, "neighbours_ang": "1 N at 2.004, 2 N at 2.278, 2 N at 2.329, 1 N at 2.569", "move_off_the_site_ang": 0.37, "bader_charge_e": 0.3, "segregation_on_the_coarser_mesh_eV": 0.03}}, {"height_ang": -4.94, "segregation_energy_eV": {"r2SCAN": -0.168}, "r2SCAN": {"without_the_guest": {"neighbours_ang": "3 N at 2.113, 3 N at 2.126", "bader_charge_e": 1.82}, "neighbours_ang": "3 N at 2.113, 3 N at 2.519", "move_off_the_site_ang": 0.44, "bader_charge_e": 0.27, "segregation_on_the_coarser_mesh_eV": -0.231}}, {"height_ang": -7.37, "role": "the reference", "stands_at_eV": 0.0, "r2SCAN": {"without_the_guest": {"neighbours_ang": "3 N at 2.111, 3 N at 2.120", "bader_charge_e": 1.83}, "neighbours_ang": "1 N at 1.996, 2 N at 2.247, 2 N at 2.369", "move_off_the_site_ang": 0.4, "bader_charge_e": 0.28}}], "change_in_the_fault's_energy_for_each_percent_of_those_sites_mJ_per_m2": {"about": "It's an estimate for dilute guests spread at random, with no segregation. One part sums the energies on the 3 atomic planes of Ti nearest the fault, and is uncertain by about 10.4, from the reference alone. The other is from the fault's own stress, as each per cent changes the lattice by +0.09%, taken as alike along all axes.", "r2SCAN": 0.4, "its_parts": {"from_the_sites": -5.5, "from_the_lattice": 5.9}}, "relaxation_volume_at_the_reference_from_the_cell's_pressure_r2SCAN_ang3": 5.2, "clean_fault_r2SCAN": {"energy_mJ_per_m2": 437, "expansion_along_the_normal_ang": 0.09, "volume_for_each_site_ang3": 9.53}, "perfect_crystal_r2SCAN": {"space_group": "Fm-3m (225)", "unstrained_cell_to_which_the_indices_refer": {"a_ang": 4.232, "b_ang": 4.232, "c_ang": 4.232, "alpha": 90.0, "beta": 90.0, "gamma": 90.0}, "bulk_modulus_at_fixed_shape_and_sites_GPa": 296}, "structures_r2SCAN": {"about": "The atoms are those nearest the guest, in Å from it, with z along the fault's normal.", "cell_ang": [[8.978, 0.0, 0.0], [-4.489, 7.775, 0.0], [0.0, 0.0, 34.388]], "at_a_height_of_0.0_ang": ["Pd 0.000 0.000 0.000", "N -1.654 -0.955 0.963", "N 0.000 1.910 0.963", "N 1.654 -0.955 0.963", "N -1.588 -0.917 -1.746", "N 0.000 1.834 -1.746", "N 1.588 -0.917 -1.746", "Ti 1.496 0.863 2.100", "Ti 0.000 -1.727 2.100", "Ti -1.496 0.863 2.100", "Ti 1.467 2.611 -0.389", "Ti -1.527 -2.576 -0.389", "Ti 2.994 -0.035 -0.389", "Ti 1.527 -2.576 -0.389", "Ti -2.994 -0.035 -0.389", "Ti -1.467 2.611 -0.389", "Ti 1.469 0.848 -2.836", "Ti 0.000 -1.697 -2.836", "Ti -1.469 0.848 -2.836", "N 0.000 0.000 3.310", "N 2.979 1.720 0.909", "N 0.000 -3.440 0.909", "N -2.979 1.720 0.909", "N 2.979 1.720 -1.669", "N 0.000 -3.440 -1.669", "N -2.979 1.720 -1.669"], "at_the_reference": ["Pd 0.000 0.000 0.000", "N -1.468 -0.849 -1.054", "N 0.241 2.004 -0.984", "N 1.857 -0.796 -0.984", "N -1.346 1.056 1.637", "N 0.243 -1.696 1.637", "N 1.788 1.030 1.596", "Ti -1.282 0.994 -2.145", "Ti 0.221 -1.610 -2.145", "Ti -2.745 0.126 0.318", "Ti -1.262 -2.442 0.318", "Ti 1.711 0.986 -2.121", "Ti -1.254 2.694 0.327", "Ti 1.707 -2.436 0.327", "Ti -1.245 -0.720 2.722", "Ti 1.699 2.679 0.321", "Ti 3.171 0.129 0.321", "Ti 0.234 1.829 2.721", "Ti 1.702 -0.714 2.720", "N 0.211 0.120 -3.351", "N -2.766 1.845 -0.914", "N 0.216 -3.321 -0.914", "N -2.763 -1.597 1.519", "N 3.210 1.851 -0.915", "N 0.223 3.584 1.528", "N 3.217 -1.601 1.528"]}, "notes_on_the_results": {"doubts": ["The two farthest sites differ by 0.168 eV, or 31% of the largest energy near the fault, so the reference is that uncertain.", "The guest lies 0.4 Å off its site at the reference, and not every direction was tried at each site. "]}, "run_times": ["r²SCAN relaxation of the perfect crystal, in the DFT code (2 atoms): 21 s on 8 vCPUs (AMD EPYC).", "a search of a boundary's structures on the learned potential PET-MAD (28 atoms): 35 s on 16 vCPUs (Intel Xeon).", "r²SCAN relaxation of a fault, with single points of it and of the perfect crystal, in the DFT code (28 atoms): 541 s on 16 vCPUs (AMD EPYC).", "a search of a guest's sites and forms on the learned potential PET-MAD (252 atoms): 115 s on 16 vCPUs (AMD EPYC).", "r²SCAN runs of the wide cell without a guest, in the DFT code, 2 runs (252 atoms): 138 to 843 s each on 16 vCPUs (AMD EPYC, Intel Xeon).", "r²SCAN relaxation and single point of a guest at one site, in the DFT code, 12 runs (252 atoms): 1,023 to 4,833 s each on 32 vCPUs (AMD EPYC, Intel Xeon).", "PBEsol search for the perfect crystal's volume, in the DFT code (2 atoms): 8 s on 8 vCPUs (AMD EPYC).", "PBEsol single points on r²SCAN's structures, in the DFT code, 2 runs (252 atoms): 1,004 to 3,803 s each on 32 vCPUs (AMD EPYC, Intel Xeon).", "PBEsol single points on r²SCAN's structures, in the DFT code (252 atoms): 2,301 s on 16 vCPUs (AMD EPYC 9755).", "RPBE search for the perfect crystal's volume, in the DFT code (2 atoms): 6 s on 8 vCPUs (AMD EPYC).", "RPBE single points on r²SCAN's structures, in the DFT code, 2 runs (252 atoms): 2,745 to 3,354 s each on 32 vCPUs (Intel Xeon).", "RPBE single points on r²SCAN's structures, in the DFT code (252 atoms): 2,643 s on 16 vCPUs (AMD EPYC 9755)."]}